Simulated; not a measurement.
{"series": "Core-level shifts of C in orthorhombic Si₂N₂O", "what_changes": "its site, its partner and the charge", "about": "These values are gathered from the members' own records, and the series may have further members that aren't given here. A pair of members is compared in the methods that have both. The methods disagree on it if two put it in opposite orders, each by more than any stated margin, and it's otherwise too close to tell if one is within that margin. Signs are counted likewise. A percentage is null where the mean size is within the margin. Agreement between methods doesn't show that they're right.", "quantities": [{"quantity": "its C 1s shift, against the line of C_N(-1) in the same crystal, in eV", "methods_and_checks": ["Each is a ΔSCF shift in VASP, with a whole core hole, on r²SCAN's structure in a cell of 160 sites, and is positive for a higher binding energy. A small v is a vacancy. This method missed its lab check: r²SCAN's shifts of hosts' atoms were a mean 56% off those measured for the same bonds at surfaces, at interfaces and in films, mostly too large at charged defects and too small at neutral ones, and its shifts of guests were 89% off. That of Si–H in silicon had the wrong sign, and no metal's line was checked."], "members": [{"member": "C_N–C_N(+2), its first C", "note": "The C has 1 C at 1.42 Å and 3 Si at 1.88 to 1.94 Å. With the hole the lowest empty level lies only 0.07 eV in r²SCAN and 0.07 eV in PBEsol above the highest filled one, at this k-point, and the far atoms feel only part of the charge that they do of a hole in the perfect crystal (60% in PBEsol). So some charge may have fallen towards that hole, or another final state may lie close by, and this shift is less sure.", "r²SCAN": 5.35, "HSE06": 5.54, "PBEsol": 5.08}, {"member": "C_N–C_N(+2), its second C", "note": "The C has 1 C at 1.42 Å and 2 Si at 1.75 to 1.86 Å. With the hole the lowest empty level lies only 0.03 eV in r²SCAN above the highest filled one, at this k-point, and the far atoms feel only part of the charge that they do of a hole in the perfect crystal (55% in r²SCAN). So some charge may have fallen towards that hole, or another final state may lie close by, and this shift is less sure.", "r²SCAN": 5.35, "HSE06": 5.8}, {"member": "C_N–H_i(0)", "note": "The C has 1 H at 1.11 Å and 3 Si at 1.82 to 1.83 Å.", "r²SCAN": 2.88, "HSE06": 2.9, "PBEsol": 2.71}, {"member": "C_N–P_Si(0)", "note": "The C has 1 P at 1.65 Å and 2 Si at 1.78 Å.", "r²SCAN": 1.76, "HSE06": 1.76, "PBEsol": 1.68}, {"member": "C_N–v_N(+2)", "note": "The C has 3 Si at 1.70 to 1.81 Å.", "r²SCAN": 3.09, "HSE06": 3.12, "PBEsol": 3.01}, {"member": "C_N–v_O(+1)", "note": "The C has 3 Si at 1.67 to 1.77 Å.", "r²SCAN": 2.1, "HSE06": 2.1, "PBEsol": 2.01}, {"member": "C_N–v_O(-1)", "note": "The C has 3 Si at 1.75 to 1.76 Å.", "r²SCAN": 0.11, "HSE06": 0.12, "PBEsol": 0.11}], "agreement": {"margin": 0.1, "all methods": {"on_each_member's_sign": {"agree": 7, "disagree": 0}, "on_each_pair's_order": {"agree": 20, "disagree": 0, "too_close_to_tell": 1}}, "HSE06 against r²SCAN": {"on_each_member's_sign": {"agree": 7, "disagree": 0}, "on_each_pair's_order": {"agree": 20, "disagree": 0, "too_close_to_tell": 1}, "mean_difference": 0.1, "mean_absolute_difference_as_percent_of_the_mean_size": 3.4, "mean_absolute_difference_in_changes_between_members_as_percent_of_their_mean_size": 7.3}, "PBEsol against r²SCAN": {"on_each_member's_sign": {"agree": 6, "disagree": 0}, "on_each_pair's_order": {"agree": 15, "disagree": 0}, "mean_difference": -0.115, "mean_absolute_difference_as_percent_of_the_mean_size": 4.5, "mean_absolute_difference_in_changes_between_members_as_percent_of_their_mean_size": 5.3}}}]}